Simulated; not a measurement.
{"series": "Grain boundaries in IrO2 (rutile): symmetric tilt about [010]", "what_changes": "the tilt angle, which is 0° on (001)", "about": "These values are gathered from the members' own records, and the series may have further members that aren't given here. A pair of members is compared in the methods that have both. The methods disagree on it if two put it in opposite orders, each by more than any stated margin, and it's otherwise too close to tell if one is within that margin. Signs are counted likewise. A percentage is null where the mean size is within the margin. Agreement between methods doesn't show that they're right.", "quantities": [{"quantity": "the boundary's energy, in J/m²", "methods_and_checks": ["DFT at 0 K in the DFT code, on the lowest form that a search with potentials found, but for any that was set aside. The boundary has the crystal's own composition. The parted faces keep the boundary's repeat, with no larger reconstruction, and may keep part of the boundary. A larger repeat or a further search may find a weaker cut. Our energies of conducting compounds' boundaries have no lab check, as we found no usable measurement."], "members": [{"member": "39°, (102)[010] symmetric tilt boundary"}, {"member": "70°, (101)[010] symmetric tilt boundary"}, {"member": "109°, (201)[010] symmetric tilt boundary"}]}, {"quantity": "the work of separation, in J/m²", "methods_and_checks": ["DFT at 0 K in the DFT code, on the lowest form that a search with potentials found, but for any that was set aside. The boundary has the crystal's own composition. The parted faces keep the boundary's repeat, with no larger reconstruction, and may keep part of the boundary. A larger repeat or a further search may find a weaker cut. Our energies of conducting compounds' boundaries have no lab check, as we found no usable measurement."], "members": [{"member": "39°, (102)[010] symmetric tilt boundary"}, {"member": "70°, (101)[010] symmetric tilt boundary"}, {"member": "109°, (201)[010] symmetric tilt boundary"}]}, {"quantity": "the excess volume, in Å³/Å²", "methods_and_checks": ["DFT at 0 K in the DFT code, on the lowest form that a search with potentials found, but for any that was set aside. The boundary has the crystal's own composition. The parted faces keep the boundary's repeat, with no larger reconstruction, and may keep part of the boundary. A larger repeat or a further search may find a weaker cut. Our energies of conducting compounds' boundaries have no lab check, as we found no usable measurement."], "members": [{"member": "39°, (102)[010] symmetric tilt boundary"}, {"member": "70°, (101)[010] symmetric tilt boundary"}, {"member": "109°, (201)[010] symmetric tilt boundary"}]}]}